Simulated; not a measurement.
{"series": "Competing phases: perovskite ACeO₃, stress-free", "what_changes": "A", "about": "These values are gathered from the members' own records, and the series may have further members that aren't given here. A pair of members is compared in the methods that have both. The methods disagree on it if two put it in opposite orders, each by more than any stated margin, and it's otherwise too close to tell if one is within that margin. Signs are counted likewise. A percentage is null where the mean size is within the margin. Agreement between methods doesn't show that they're right.", "quantities": [{"quantity": "the ilmenite-type phase's energy over the perovskite one's, in meV per formula unit", "methods_and_checks": ["DFT in VASP at 0 K, in small ordered cells, from structures that the learned potential PET-MAD proposed. Each functional has its own relaxations, but for HSE06, which is on the r²SCAN+rVV10 structures. For such cells it has no check against measurements."], "members": [{"member": "Ba", "r²SCAN+rVV10": 411.6, "PBEsol": 290.3, "LDA": 339.1, "HSE06": 257.1}, {"member": "Sr", "r²SCAN+rVV10": 193.0, "PBEsol": 128.4, "LDA": 159.0, "HSE06": 96.2}], "agreement": {"margin": 1.5, "all methods": {"on_each_member's_sign": {"agree": 2, "disagree": 0}, "on_each_pair's_order": {"agree": 1, "disagree": 0}}, "PBEsol against r²SCAN+rVV10": {"on_each_member's_sign": {"agree": 2, "disagree": 0}, "on_each_pair's_order": {"agree": 1, "disagree": 0}, "mean_difference": -93.0, "mean_absolute_difference_as_percent_of_the_mean_size": 30.7, "mean_absolute_difference_in_changes_between_members_as_percent_of_their_mean_size": 25.9}, "LDA against r²SCAN+rVV10": {"on_each_member's_sign": {"agree": 2, "disagree": 0}, "on_each_pair's_order": {"agree": 1, "disagree": 0}, "mean_difference": -53.2, "mean_absolute_difference_as_percent_of_the_mean_size": 17.6, "mean_absolute_difference_in_changes_between_members_as_percent_of_their_mean_size": 17.6}, "HSE06 against r²SCAN+rVV10": {"on_each_member's_sign": {"agree": 2, "disagree": 0}, "on_each_pair's_order": {"agree": 1, "disagree": 0}, "mean_difference": -126.0, "mean_absolute_difference_as_percent_of_the_mean_size": 41.6, "mean_absolute_difference_in_changes_between_members_as_percent_of_their_mean_size": 26.4}}}, {"quantity": "the 4H hexagonal phase's energy over the perovskite one's, in meV per formula unit", "methods_and_checks": ["DFT in VASP at 0 K, in small ordered cells, from structures that the learned potential PET-MAD proposed. Each functional has its own relaxations, but for HSE06, which is on the r²SCAN+rVV10 structures. For such cells it has no check against measurements."], "members": [{"member": "Ba", "r²SCAN+rVV10": 698.8, "PBEsol": 570.0, "LDA": 648.7, "HSE06": 541.3}, {"member": "Sr", "note": "From some starts the learned potential relaxed the 4H hexagonal cell into another structure, which it put about 71 meV per formula unit lower, so that cell is probably only metastable.", "r²SCAN+rVV10": 611.6, "PBEsol": 482.4, "LDA": 549.3, "HSE06": 467.4}], "agreement": {"margin": 1.5, "all methods": {"on_each_member's_sign": {"agree": 2, "disagree": 0}, "on_each_pair's_order": {"agree": 1, "disagree": 0}}, "PBEsol against r²SCAN+rVV10": {"on_each_member's_sign": {"agree": 2, "disagree": 0}, "on_each_pair's_order": {"agree": 1, "disagree": 0}, "mean_difference": -129.0, "mean_absolute_difference_as_percent_of_the_mean_size": 19.7, "mean_absolute_difference_in_changes_between_members_as_percent_of_their_mean_size": 0.5}, "LDA against r²SCAN+rVV10": {"on_each_member's_sign": {"agree": 2, "disagree": 0}, "on_each_pair's_order": {"agree": 1, "disagree": 0}, "mean_difference": -56.2, "mean_absolute_difference_as_percent_of_the_mean_size": 8.6, "mean_absolute_difference_in_changes_between_members_as_percent_of_their_mean_size": 14.0}, "HSE06 against r²SCAN+rVV10": {"on_each_member's_sign": {"agree": 2, "disagree": 0}, "on_each_pair's_order": {"agree": 1, "disagree": 0}, "mean_difference": -151.0, "mean_absolute_difference_as_percent_of_the_mean_size": 23.0, "mean_absolute_difference_in_changes_between_members_as_percent_of_their_mean_size": 15.3}}}, {"quantity": "the defect-pyrochlore phase's energy over the perovskite one's, in meV per formula unit", "methods_and_checks": ["DFT in VASP at 0 K, in small ordered cells, from structures that the learned potential PET-MAD proposed. Each functional has its own relaxations, but for HSE06, which is on the r²SCAN+rVV10 structures. For such cells it has no check against measurements."], "members": [{"member": "Ba", "r²SCAN+rVV10": 1182.8, "PBEsol": 1023.6, "LDA": 1051.3, "HSE06": 1052.7}, {"member": "Sr", "note": "From some starts the learned potential relaxed the defect-pyrochlore cell into another structure, which it put about 24 meV per formula unit lower, so that cell is probably only metastable. The defect-pyrochlore cell is partly rebuilt, since its framework has 3 bonds that the ideal phase lacks.", "r²SCAN+rVV10": 376.8, "PBEsol": 313.1, "LDA": 302.7, "HSE06": 362.0}], "agreement": {"margin": 1.5, "all methods": {"on_each_member's_sign": {"agree": 2, "disagree": 0}, "on_each_pair's_order": {"agree": 1, "disagree": 0}}, "PBEsol against r²SCAN+rVV10": {"on_each_member's_sign": {"agree": 2, "disagree": 0}, "on_each_pair's_order": {"agree": 1, "disagree": 0}, "mean_difference": -111.0, "mean_absolute_difference_as_percent_of_the_mean_size": 14.3, "mean_absolute_difference_in_changes_between_members_as_percent_of_their_mean_size": 11.8}, "LDA against r²SCAN+rVV10": {"on_each_member's_sign": {"agree": 2, "disagree": 0}, "on_each_pair's_order": {"agree": 1, "disagree": 0}, "mean_difference": -103.0, "mean_absolute_difference_as_percent_of_the_mean_size": 13.2, "mean_absolute_difference_in_changes_between_members_as_percent_of_their_mean_size": 7.1}, "HSE06 against r²SCAN+rVV10": {"on_each_member's_sign": {"agree": 2, "disagree": 0}, "on_each_pair's_order": {"agree": 1, "disagree": 0}, "mean_difference": -72.4, "mean_absolute_difference_as_percent_of_the_mean_size": 9.3, "mean_absolute_difference_in_changes_between_members_as_percent_of_their_mean_size": 14.3}}}]}